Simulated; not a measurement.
{"formula": "BaYNi2P2", "space_group": "P-3m1", "property": "orbital make-up of the electronic states", "method": {"name": "r²SCAN, with Löwdin's projections of the states", "program": "our DFT code", "known_error": "In our tests on 61 crystals, our DFT code and VASP agreed within 0.05 eV on a centre and 1 point on a share nine times in ten, but another choice of orbitals often changes a share by 10 to 60% of itself, and typically moves a centre by 0.1 eV, or by 0.3 for an early metal's d and 0.7 for a metal's p."}, "notes": ["Our DFT code projects the states on free atoms' orbitals, made orthogonal by Löwdin's method, and our own script averages over energy, so counts and shares are approximate.", "A shell's centre is the mean energy of the middle 80% of its filled states, over all its element's atoms, and its marks are the means around their 10% and 90% points. Its count includes its share of the bonds, so a formally empty shell has one too.", "Energies are from the Fermi level, and states are counted down to −12 eV, or −17 for Ba 5p, Y 4d and P 3p. A shell may have gaps between its marks, so its centre is a mean and needn't be a level. Weight in a distant band can pull a mark far out, and the centre too.", "Densities of states are of both spins, and are converged to about 5%, except beside narrow peaks and in dips. Those at the Fermi level are averaged over about 0.1 eV, so beside a steep edge they take in its tail.", "The rest of the states lies in shells that aren't named, such as most elements' outer s, or in no orbital, as between the atoms. Most metals' empty p shells aren't projected on, so their neighbours' counts and shares take in part of that weight.", "The empty d shell of Ba is projected on for the shares, and not for the counts.", "The d shells of Ba and Y are wide enough to take in part of the neighbours' states, so their weight in the filled states and at the Fermi level can be too high.", "These states are calculated without spin–orbit coupling, which would split Ba 5p."], "values": {"filled_shells": {"Ba 5p": {"electrons_per_atom": 6.0, "centre_eV": -13.66, "lower_mark_eV": -14.3, "upper_mark_eV": -12.5}, "Y 4d": {"electrons_per_atom": 2.1, "centre_eV": null, "lower_mark_eV": null, "upper_mark_eV": -0.6}, "Ni 3d": {"electrons_per_atom": 9.0, "centre_eV": -1.74, "lower_mark_eV": -3.6, "upper_mark_eV": -0.6}, "P 3p": {"electrons_per_atom": 4.2, "centre_eV": -3.45, "lower_mark_eV": -5.1, "upper_mark_eV": -0.7}}, "states_at_the_fermi_level_per_eV_per_atom": 0.32, "mean_states_per_eV_per_atom_in_ranges_from_the_fermi_level": {"−1.5 to 0 eV": 0.98, "−0.3 to 0 eV": 0.43, "0 to 0.3 eV": 0.35, "0 to 1.5 eV": 0.48}, "shares_at_the_fermi_level_percent": {"Ni 3d": 42, "P 3p": 24, "Y 4d": 14, "Ba 5d": 11, "the rest": 9}, "states_at_the_fermi_level_per_eV_per_atom_of_its_element": {"Ba 5d": 0.21, "Y 4d": 0.27, "Ni 3d": 0.4, "P 3p": 0.23}}, "structure": {"cell": {"a": 3.926, "c": 8.663}, "sites": [["Ba", "1a", 0, 0, 0], ["Y", "1b", 0, 0, 0.5], ["Ni", "2d", "1/3", "2/3", 0.2786], ["P", "2d", "1/3", "2/3", 0.7181]], "relaxed_in": "r²SCAN", "starting_structure": "a guess, made by putting other elements into a known structure and scaling its cell"}, "ground_state": {"method": "r²SCAN", "program": "our DFT code", "energy_above_hull_meV_per_atom": 63, "magnetic_order": "none"}, "notes_on_the_results": {"notes": ["Part of Y 4d lies far down, among the s bands, which pull its lower mark down to −8.9 eV, and can pull its centre too, which comes out at −3.06 eV, so neither is given as a value.", "Within 1.5 eV of the Fermi level the density of states, per eV and atom and averaged over about 0.1 eV, is highest (1.85) at the lower end of that range. Within 1.5 eV of the Fermi level it is lowest (0.28) at the upper end of that range."]}, "run_times": {"this_property": ["Our DFT code, r²SCAN single point with density of states, 2 runs (6 atoms, 400 k-points, 2,888-point k-mesh for the density of states): 10 to 12 s each on 16 vCPUs (AMD EPYC).", "Of these, the runs added for the analysis of the shells (methods run: r²SCAN) used 2.7 vCPU-minutes.", "Of these, the runs added for the analysis of the Fermi level (methods run: r²SCAN) used 3.2 vCPU-minutes.", "A calculation may also rest on runs that weren't added for it."]}}